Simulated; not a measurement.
{"formula": "Ca8Sb5Br", "space_group": "I-4", "property": "Bader charges", "method": {"name": "r²SCAN+rVV10, with Bader's analysis of the density", "program": "our DFT code", "known_error": "In our tests on over 100 crystals, our DFT code's and VASP's mean charges of an element differed by 0.01 e in the median, and by about 0.3 e at most, in perchlorates, where our DFT code's match a calculation with all the electrons."}, "notes": ["A Bader charge is not an oxidation state: in a salt it's usually smaller, and in an alloy it also counts how the atoms share the space.", "Our own script averages the atoms' charges, and gives any maximum of the density on a bond between two like atoms of a non-metal or metalloid to those atoms.", "The values leave out spin–orbit coupling.", "The remaining notes are on the crystal's structure and ground state.", "The gap in r²SCAN+rVV10 is typically 20 to 30% too narrow, by our tests.", "With spin–orbit coupling a gap in r²SCAN+rVV10 is usually too narrow, so it needn't be nearer the real one than the gap without."], "values": {"mean_charges_e": {"Ca": 1.4, "Sb": -2.04, "Br": -0.95}, "mean_basin_volumes_Å3": {"Ca": 15.5, "Sb": 50.9, "Br": 39.4}}, "structure": {"cell": {"a": 9.392, "c": 9.484}, "sites": [["Ca", "8g", 0.0717, 0.1714, 0.2979], ["Ca", "8g", 0.0779, 0.3167, 0.931], ["Sb", "2a", 0, 0, 0], ["Sb", "8g", 0.1313, 0.2497, 0.6158], ["Br", "2c", 0, 0.5, 0.25]], "relaxed_in": "r²SCAN+rVV10", "starting_structure": "a guess, made by putting other elements into another crystal's structure, and relaxing or resizing it with learned potentials"}, "ground_state": {"method": "r²SCAN+rVV10", "program": "our DFT code", "energy_above_hull_meV_per_atom": 6, "magnetic_order": "none"}, "run_times": {"this_property": ["Our DFT code, r²SCAN+rVV10 single point with Bader charges (14 atoms, 96 k-points): 47 s on 4 vCPUs (Intel Xeon)."]}}